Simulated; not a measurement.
{"title": "Electromigration barriers: the Hf vacancy in HfSi", "crystal": {"formula": "HfSi", "structure": "FeB type", "space group": "Pnma (62)", "r²SCAN conventional cell's edges in Å, and its angles": [6.868, 3.771, 5.226, 90.0, 90.0, 90.0]}, "method": "Plane-wave PAW DFT in our DFT code, in a periodic cell of 96 sites, at the perfect crystal's lattice at 0 K, with no spin–orbit coupling or zero-point energy. The learned potential PET-MAD proposed the starting structures, and gives none of the values. Structures and vibrations are r²SCAN's, without spin, with 0.25 eV of Gaussian smearing and k-points about 0.25 Å⁻¹ apart. Energies are single points on an interpolated mesh that is three times as fine, extrapolated from 0.15 eV of smearing to none, each with a search for lower electronic and magnetic states at 0.41 Å⁻¹. PBEsol and RPBE take those structures, scaled to their own volumes of the crystal. The smooth cutoff's middle is 360 eV in r²SCAN and 360 eV in the others. Each energy is corrected to zero pressure, by r²SCAN's stress and bulk modulus.", "lab_check": "This method missed its lab check. The main method differed from the measured values of 12 energies of vacancies' formation and migration by 12% on average; 5 elements' activation energies of self-diffusion by 3% on average; 5 elements' diffusion coefficients at high temperatures by a factor of 6.9 on average (all too low); 7 tracers' activation energies in compounds by 27% on average (5 too high); and 4 tracers' diffusion coefficients in compounds by a factor of 110 on average (all too low). Those are in Al, Co, Cu, Mo, MoSi2, Ni2Si, Ni3Al, NiAl, TiAl and W, and we found no firm value for Ru, Rh or Ir. Only the compounds' tracers were outside our limits. Compounds were taken as exactly stoichiometric, though a slight excess of one element can move their energies by more than these misses.", "our_tests": "In r²SCAN, in five or six crystals of high symmetry, cells of over twice the size moved 24 single defects' formation energies by 2% on average (0.13 eV at most), and 10 vacancies' barriers by 2% (0.08 eV). One of those cells' 9 searches for an interstitial missed its lowest form, by 0.2 eV. Denser k-points moved such energies by under 1% on average, and prefactors by up to threefold. A second search, on another potential, repeated 20 of 20 defects' barriers, and VASP's single points differed on 13 by under 1% on average (0.04 eV at most). A search can still miss a lower form or route. ", "about": "As this defect travels it carries 1 Hf atom the other way. A migration barrier is the highest saddle of the lowest route found on which the defect advances without end, over the lowest form that has the same atoms, which needn't lie on that route. How much it carries depends on its number too, so the activation energy adds its formation energy, with atoms taken from or given to the bulk. That is an effective energy at 300 °C, with the chemical potentials that the bulk's single defects set at the exact composition. Rates are from classical harmonic transition-state theory, with the forms in equilibrium with each other, and are poor for barriers under about 0.15 eV. All methods use r²SCAN's vibrations of all the free atoms, in which any mode under 1.0 THz counts as that, but for a saddle's unstable one. Diffusion is that of a walk on the listed hops. A hop with no prefactor of its own takes that of r²SCAN's limiting one, and a form with no vibrations of its own takes the entropy of r²SCAN's lowest. The walk's count of parallel paths can be threefold off. The temperatures stand for a working chip, an accelerated test and the hottest step in making its wiring, at zero pressure. The current's force isn't calculated here. Lengths are in Å, volumes in Å³, charges in e and moments in μB. Bader charges are rough, and are left out where the program found their basins unstable.", "search": {"about": "The potential tried hops of near atoms of either element into an empty site, and of two in a chain where one alone fell back. The defect had to stay within about 5 Å across, with at most three further misplaced atoms or empty sites. It sought no saddle over 7 eV. r²SCAN screened the likely hops by single points, and refined the lowest routes by climbing-image elastic bands.", "on the potential": {"forms": 109, "elastic bands": 396}, "in r²SCAN": {"single points": 7, "relaxations": 1, "elastic bands": 2}}, "effective formation energy of its lowest form, eV": {"r²SCAN": 2.26, "PBEsol": 2.34, "RPBE": 2.0, "spread": "0.34 eV, or 16% of their mean size"}, "supercell": [[6.8676, 0.0, 10.4524], [6.8676, 0.0, -10.4524], [6.8676, 11.3133, 0.0]], "perfect crystal, in r²SCAN": {"Si": {"mean Bader charge": -1.38, "mean Bader volume": 19.35}, "Hf": {"mean Bader charge": 1.38, "mean Bader volume": 14.5}}, "forms, with energies over each method's lowest": [{"form": 1, "energy, eV": {"r²SCAN": 0.0, "PBEsol": 0.0, "RPBE": 0.0}, "in r²SCAN": {"parts": [{"part": "Hf vacancy", "neighbours": {"Si": "4 at 2.59, 1 at 2.65, 1 at 2.81, 1 at 2.86", "Hf": "2 at 3.35"}, "neighbours in the perfect cell": {"Si": "5 at 2.70, 1 at 2.83, 1 at 2.88", "Hf": "2 at 3.33"}, "neighbours' mean Bader charges": {"Si": -1.14, "Hf": 1.4}}], "structure": {"elements, in order": "Si48Hf47", "positions": [[3.7501, 0.9428, 4.4468], [3.2169, 2.7554, 0.7777], [6.4826, 2.7645, 1.9083], [7.1597, 0.9429, -7.1176], [10.5948, 0.9428, -0.7202], [10.0107, 2.8109, -4.4989], [6.5751, 2.8253, 7.1089], [7.1637, 0.9428, -1.871], [10.6072, 0.9428, 4.4988], [10.0075, 2.8298, 0.7311], [13.4409, 2.8316, 1.8849], [7.135, 0.9429, 3.3428], [3.7491, 0.9428, -0.7116], [10.0084, 2.8288, 5.9531], [6.5733, 2.8259, -3.3389], [7.1642, 0.9428, 8.5654], [10.5944, 4.7142, -0.7253], [10.0074, 6.5963, -4.5015], [13.441, 6.6019, -3.3445], [7.1604, 4.7122, -1.8839], [10.5994, 4.7145, 4.4981], [10.0007, 6.6008, 0.7252], [13.4499, 6.599, 1.8809], [7.1618, 4.6954, 3.312], [3.7094, 4.6946, -0.7084], [10.0074, 6.6026, 5.9509], [6.5734, 6.5969, -3.3445], [14.0307, 4.7167, -1.8884], [10.5981, 8.4937, 4.4877], [10.0845, 10.4436, 0.7776], [13.3503, 10.4344, 1.9084], [14.0295, 8.4822, -7.1161], [10.5981, 4.7053, -5.9647], [16.8683, 6.5982, 0.7252], [6.5823, 6.6, 1.8809], [14.0296, 4.7168, 3.3363], [17.462, 8.4847, -0.7253], [16.8784, 10.388, -4.4989], [13.4427, 10.3736, 7.1089], [14.028, 8.4867, -1.884], [10.5994, 8.4845, -5.9543], [16.8752, 10.3693, 0.7311], [13.4409, 10.3674, -8.5675], [14.0295, 8.5036, 3.3121], [10.577, 8.5043, -0.7084], [10.0084, 10.37, -4.4993], [13.4409, 10.3729, -3.339], [7.1631, 8.4822, -1.8883], [9.0773, 2.825, -7.1756], [5.6712, 2.8317, 4.5841], [1.1861, 0.9429, 0.6471], [11.4958, 0.9428, -3.2606], [9.0946, 2.8277, -1.9507], [12.533, 2.8276, -0.6583], [8.0728, 0.9428, -4.5627], [11.5051, 0.9428, 1.9563], [9.109, 2.8249, 3.2688], [5.6704, 2.8333, -5.8808], [8.087, 0.9429, 0.6552], [4.6338, 0.9428, -3.2689], [9.0932, 2.8201, 8.4937], [5.6653, 2.835, -0.6626], [8.0781, 0.9428, 5.8749], [11.5037, 4.7105, -3.273], [9.0978, 6.5993, -1.9575], [12.5253, 6.6074, -0.6561], [8.0772, 4.7081, -4.5769], [11.508, 4.715, 1.9564], [9.0967, 6.6023, 3.2696], [12.5337, 6.6107, 4.5654], [8.0709, 4.7056, 0.6614], [11.5009, 4.7143, 7.1897], [15.9654, 6.5995, -1.9576], [5.6577, 6.5915, -0.6561], [8.0677, 4.711, 5.8719], [11.5099, 8.4821, 1.9526], [9.0772, 10.374, 3.2768], [12.5388, 10.3673, 4.5841], [8.0774, 8.4949, 0.6463], [4.6423, 4.717, 1.9527], [9.0967, 6.5967, -7.1828], [12.5336, 6.5883, -5.887], [14.945, 4.7041, 0.6464], [11.5037, 8.4883, 7.1794], [15.9622, 10.3712, -1.9507], [19.4006, 10.3713, -0.6583], [14.9448, 8.4907, -4.577], [11.5079, 8.4839, -8.4961], [15.9767, 10.3741, 3.2688], [12.538, 10.3657, -5.8808], [14.9385, 8.4934, 0.6614], [11.5009, 8.4845, -3.2627], [9.0931, 10.3787, -1.9587], [12.533, 10.3639, -0.6627], [14.9353, 8.4879, 5.872]]}}}], "hops, with energies likewise": [{"hop": 1, "from form": 1, "to form": 1, "moves": ["Hf goes 3.36 Å, from Hf's site to Hf's site"], "saddle, eV": {"r²SCAN": 3.42, "PBEsol": 3.4, "RPBE": 3.17}, "r²SCAN Vineyard prefactor from form 1, THz": 18.0}, {"hop": 2, "from form": 1, "to form": 1, "moves": ["Hf goes 3.41 Å, from Hf's site to Hf's site"], "saddle, eV": {"r²SCAN": 4.09, "PBEsol": 4.08, "RPBE": 3.79}, "r²SCAN Vineyard prefactor from form 1, THz": 13.0}], "directions": {"along a": {"the hops in one period of r²SCAN's route, each in some orientation and sense": [2, 1, 2, 1], "limiting hop": {"r²SCAN": 2, "PBEsol": 2, "RPBE": 2}, "migration barrier, eV": {"r²SCAN": 4.09, "PBEsol": 4.08, "RPBE": 3.79, "spread": "0.30 eV, or 8% of their mean size"}, "activation energy, with its formation, eV": {"r²SCAN": 6.35, "PBEsol": 6.43, "RPBE": 5.79, "spread": "0.64 eV, or 10% of their mean size"}, "r²SCAN migration volume": 9.7, "rates": {"r²SCAN unstable mode, i THz": 2.4, "r²SCAN Vineyard prefactor from form 1, in the fixed cell, THz": 13.0, "prefactor with thermal expansion, as used, THz": 210.0, "log10 of the passages over one such saddle each way, per second, over the number of defects in the lowest form": {"100 °C": {"r²SCAN": -40.9, "PBEsol": -40.8, "RPBE": -36.8, "spread": 4.1}, "300 °C": {"r²SCAN": -21.6, "PBEsol": -21.6, "RPBE": -19.0, "spread": 2.6}, "400 °C": {"r²SCAN": -16.3, "PBEsol": -16.2, "RPBE": -14.0, "spread": 2.3}}}, "log10 of the defect's own diffusion coefficient at 300 °C, in cm²/s": {"r²SCAN": -36.3, "PBEsol": -36.2, "RPBE": -33.6}, "limiting saddle, in r²SCAN": {"moving atoms": [{"element": "Hf", "off the straight line": 0.33, "neighbours": {"Si": "1 at 2.45, 1 at 2.51, 1 at 2.61, 1 at 2.93, 1 at 3.00", "Hf": "1 at 2.94, 1 at 2.99"}, "Bader charge": 1.26, "Bader volume": 16.5}], "structure": {"elements, in order": "Si48Hf47", "positions": [[3.7289, 0.949, 4.4697], [3.0507, 2.8425, 0.7342], [6.8026, 2.9494, 2.067], [7.1557, 0.9445, -7.1091], [10.6194, 0.9423, -0.7201], [10.005, 2.8201, -4.4955], [6.5657, 2.8287, 7.105], [7.0688, 1.0228, -1.7308], [10.6127, 0.9354, 4.5121], [10.0538, 2.8599, 0.7332], [13.4253, 2.8403, 1.8929], [7.1676, 0.9512, 3.332], [3.4987, 0.82, -0.886], [10.0212, 2.8281, 5.975], [6.5549, 2.8351, -3.3021], [7.1447, 0.9304, 8.5469], [10.6096, 4.7229, -0.7314], [9.9999, 6.5935, -4.5151], [13.4443, 6.6037, -3.345], [7.0869, 4.6512, -1.8381], [10.6215, 4.7344, 4.5185], [10.0146, 6.6144, 0.7192], [13.447, 6.626, 1.8924], [7.2086, 4.7787, 3.4094], [3.7973, 4.6362, -0.6937], [10.0137, 6.6161, 5.9508], [6.5823, 6.5763, -3.336], [14.0186, 4.7265, -1.8855], [10.6011, 8.5091, 4.4881], [10.0558, 10.4359, 0.7471], [13.3347, 10.4801, 1.8393], [14.0277, 8.481, -7.1146], [10.6011, 4.7023, -5.9786], [16.8726, 6.5817, 0.7082], [6.5746, 6.5908, 1.8733], [14.0307, 4.7226, 3.3381], [17.448, 8.4801, -0.7313], [16.8664, 10.3951, -4.4932], [13.4175, 10.367, 7.087], [14.0485, 8.4751, -1.8951], [10.5894, 8.4879, -5.9639], [16.9131, 10.3492, 0.7227], [13.4297, 10.3549, -8.5606], [14.0241, 8.5118, 3.3116], [10.5363, 8.4648, -0.7285], [10.0077, 10.3636, -4.5066], [13.4509, 10.3889, -3.3156], [7.1242, 8.4433, -1.9003], [9.0718, 2.8187, -7.1879], [5.6922, 2.834, 4.5772], [1.1411, 0.9228, 0.6465], [11.4878, 0.9493, -3.2634], [9.1153, 2.8347, -1.9441], [12.5418, 2.8313, -0.6623], [8.0628, 0.9631, -4.5397], [11.5108, 0.9406, 1.9619], [9.1694, 2.8405, 3.3125], [5.6764, 2.8337, -5.872], [8.2141, 0.9429, 0.7036], [4.6315, 0.9364, -3.2594], [9.0567, 2.8442, 8.4779], [5.3632, 1.6514, 0.5682], [8.0776, 0.9436, 5.8802], [11.5029, 4.7121, -3.2827], [9.0799, 6.575, -1.9724], [12.5209, 6.6151, -0.6558], [8.0798, 4.699, -4.5799], [11.5137, 4.7447, 1.9639], [9.1173, 6.6253, 3.2623], [12.5415, 6.6229, 4.5712], [8.1148, 4.7404, 0.6509], [11.5006, 4.7289, 7.187], [15.9681, 6.5934, -1.9519], [5.6445, 6.5908, -0.6576], [8.0943, 4.7166, 5.913], [11.5061, 8.493, 1.9435], [9.0717, 10.3828, 3.2664], [12.5324, 10.3888, 4.5558], [8.0572, 8.4737, 0.6425], [4.6641, 4.6805, 1.9513], [9.0972, 6.5967, -7.1927], [12.5228, 6.6085, -5.8776], [14.9113, 4.7382, 0.6478], [11.5013, 8.4847, 7.1742], [15.9407, 10.4013, -1.938], [19.4017, 10.3558, -0.6665], [14.9444, 8.5003, -4.5741], [11.5068, 8.4624, -8.497], [15.9655, 10.377, 3.2543], [12.5396, 10.3663, -5.871], [14.9321, 8.5159, 0.6588], [11.5032, 8.4747, -3.2759], [9.0241, 10.2775, -2.0057], [12.4706, 10.2765, -0.7224], [14.9258, 8.4818, 5.862]]}}}, "along b": {"the hops in one period of r²SCAN's route, each in some orientation and sense": [1, 1], "limiting hop": {"r²SCAN": 1, "PBEsol": 1, "RPBE": 1}, "migration barrier, eV": {"r²SCAN": 3.42, "PBEsol": 3.4, "RPBE": 3.17, "spread": "0.25 eV, or 7% of their mean size"}, "activation energy, with its formation, eV": {"r²SCAN": 5.67, "PBEsol": 5.75, "RPBE": 5.17, "spread": "0.58 eV, or 10% of their mean size"}, "r²SCAN migration volume": 6.2, "rates": {"r²SCAN unstable mode, i THz": 2.4, "r²SCAN Vineyard prefactor from form 1, in the fixed cell, THz": 18.0, "prefactor with thermal expansion, as used, THz": 110.0, "log10 of the passages over one such saddle each way, per second, over the number of defects in the lowest form": {"100 °C": {"r²SCAN": -32.1, "PBEsol": -31.9, "RPBE": -28.8, "spread": 3.3}, "300 °C": {"r²SCAN": -16.0, "PBEsol": -15.9, "RPBE": -13.8, "spread": 2.2}, "400 °C": {"r²SCAN": -11.5, "PBEsol": -11.4, "RPBE": -9.7, "spread": 1.8}}}, "log10 of the defect's own diffusion coefficient at 300 °C, in cm²/s": {"r²SCAN": -31.4, "PBEsol": -31.3, "RPBE": -29.3}, "limiting saddle, in r²SCAN": {"moving atoms": [{"element": "Hf", "off the straight line": 0.0, "neighbours": {"Si": "2 at 2.46, 2 at 3.18, 2 at 3.20", "Hf": "2 at 3.15, 2 at 3.18"}, "Bader charge": 1.28, "Bader volume": 17.1}], "structure": {"elements, in order": "Si48Hf47", "positions": [[3.8002, 0.8247, 4.798], [3.0672, 2.9463, 0.4281], [6.4185, 2.7228, 1.8999], [7.3169, 1.0484, -7.1263], [10.5882, 0.9446, -0.674], [10.0054, 2.8094, -4.4884], [6.5645, 2.8182, 7.1172], [7.1537, 0.9485, -1.8645], [10.6158, 0.9411, 4.4814], [9.9871, 2.83, 0.7448], [13.4629, 2.8674, 1.8749], [7.1399, 0.9038, 3.3513], [3.7297, 0.9617, -0.7379], [10.0146, 2.8265, 5.9002], [6.5815, 2.8226, -3.3617], [7.1706, 0.9529, 8.5613], [10.5844, 4.7122, -0.7283], [10.0274, 6.5758, -4.5289], [13.4178, 6.5981, -3.354], [7.1627, 4.71, -1.897], [10.5867, 4.7076, 4.4676], [9.9857, 6.6034, 0.7207], [13.4369, 6.6, 1.9062], [7.1275, 4.6804, 3.296], [3.7341, 4.7899, -0.8228], [10.0031, 6.589, 5.9462], [6.5983, 6.5898, -3.3498], [14.0154, 4.726, -1.9059], [10.6063, 8.4551, 4.5066], [10.1035, 10.5248, 0.865], [13.3628, 10.4053, 1.9201], [14.0189, 8.4755, -7.0972], [10.4992, 4.5598, -6.0911], [16.8641, 6.6292, 0.7196], [6.5838, 6.6089, 1.871], [14.1077, 4.6792, 3.3061], [17.4673, 8.4954, -0.7199], [16.8686, 10.2945, -4.4034], [13.455, 10.3584, 7.1321], [14.0045, 8.4946, -1.8764], [10.6171, 8.4811, -5.9469], [16.8837, 10.3768, 0.7587], [13.4753, 10.404, -8.5222], [14.0336, 8.4845, 3.3201], [10.5755, 8.5086, -0.6974], [10.0184, 10.3722, -4.4979], [13.4401, 10.3744, -3.3292], [7.185, 8.4863, -1.8722], [10.3012, 1.8853, -7.8394], [5.6914, 2.7965, 4.6105], [1.176, 0.9746, 0.6155], [11.5114, 0.9263, -3.1683], [9.0921, 2.8198, -1.9381], [12.524, 2.8401, -0.6506], [8.1009, 0.9239, -4.5418], [11.5302, 0.9625, 1.9678], [9.0727, 2.8086, 3.2583], [5.6575, 2.839, -5.8914], [8.0777, 0.9321, 0.6652], [4.6431, 0.9513, -3.2881], [9.0913, 2.8448, 8.3945], [5.6343, 2.8472, -0.6844], [8.0788, 0.9311, 5.8768], [11.4954, 4.6941, -3.2907], [9.1064, 6.5949, -1.9668], [12.5119, 6.6107, -0.654], [8.0856, 4.7103, -4.5826], [11.4887, 4.723, 1.9473], [9.0772, 6.5891, 3.2655], [12.5311, 6.5924, 4.5617], [8.0496, 4.6974, 0.6558], [11.5224, 4.7128, 7.1362], [15.9397, 6.6286, -1.9729], [5.6739, 6.6176, -0.6621], [8.0529, 4.7068, 5.8534], [11.4964, 8.4809, 1.9599], [9.0949, 10.3507, 3.3533], [12.5546, 10.3113, 4.6096], [8.1012, 8.5372, 0.6774], [4.6403, 4.7335, 1.8729], [9.1065, 6.6036, -7.186], [12.5016, 6.5473, -5.9036], [14.9158, 4.7731, 0.6166], [11.5308, 8.4558, 7.1992], [15.9479, 10.3715, -1.9099], [19.4175, 10.3776, -0.6272], [14.9288, 8.4667, -4.5641], [11.5256, 8.4953, -8.4917], [15.9817, 10.3615, 3.2789], [12.5533, 10.3871, -5.882], [14.9394, 8.492, 0.6646], [11.4965, 8.4895, -3.2594], [9.1074, 10.3903, -1.9356], [12.5172, 10.3742, -0.6435], [14.9585, 8.4736, 5.8803]]}}}, "along c": {"the hops in one period of r²SCAN's route, each in some orientation and sense": [2, 2], "limiting hop": {"r²SCAN": 2, "PBEsol": 2, "RPBE": 2}, "energies and rates": "the same as along a", "log10 of the defect's own diffusion coefficient at 300 °C, in cm²/s": {"r²SCAN": -36.5, "PBEsol": -36.4, "RPBE": -33.9}}}, "for reference, copper's vacancy, calculated alike": {"migration barrier, eV": {"r²SCAN": 0.81, "PBEsol": 0.82, "RPBE": 0.69}, "activation energy, with its formation, eV": {"r²SCAN": 1.96, "PBEsol": 2.07, "RPBE": 1.68}}, "doubts": ["Some of these results are doubtful; see the notes after them."], "notes_on_the_results": {"doubts": ["The potential's search left paths untried or unsettled that might be lower along a and along c."]}, "run_times": ["r²SCAN relaxation of the crystal, and its stresses in each functional, in our DFT code (8 atoms): 178 s on 16 vCPUs (Intel Xeon).", "r²SCAN relaxation in our DFT code (96 atoms): 19 s on 16 vCPUs (AMD EPYC).", "r²SCAN single point, with a search for lower electronic states, in our DFT code (96 atoms): 290 s on 16 vCPUs (AMD EPYC).", "PBEsol single point, with a search for lower electronic states, in our DFT code (96 atoms): 175 s on 16 vCPUs (AMD EPYC).", "RPBE single point, with a search for lower electronic states, in our DFT code (96 atoms): 189 s on 16 vCPUs (AMD EPYC).", "r²SCAN vibrations in our DFT code, 5 runs (95 to 96 atoms): 20 to 689 s each on one H200.", "search for forms and paths on a learned potential (95 atoms): 5,133 s on 16 vCPUs (AMD EPYC).", "r²SCAN single points on proposed structures in our DFT code, 2 runs (95 atoms): 13 to 19 s each on one H200.", "r²SCAN relaxation in our DFT code (95 atoms): 15 s on one H200.", "r²SCAN climbing-image elastic band in our DFT code, 2 runs (95 atoms): 25 to 34 s each on one H200.", "r²SCAN single point, with a search for lower electronic states, in our DFT code, 3 runs (95 atoms): 18 to 23 s each on one H200.", "PBEsol single point, with a search for lower electronic states, in our DFT code, 3 runs (95 atoms): 16 to 18 s each on one H200.", "RPBE single point, with a search for lower electronic states, in our DFT code, 3 runs (95 atoms): 13 to 23 s each on one H200."]}